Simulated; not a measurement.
{"series": "Single impacts of Ar on bare monoclinic HfO₂(-111), along the normal, aimed at a point 0.1 Å from the middle of the widest gap between the top atoms", "what_changes": "the impact's energy", "about": "These values are gathered from the members' own records, and the series may have further members that aren't given here. A pair of members is compared in the methods that have both. The methods disagree on it if two put it in opposite orders, each by more than any stated margin, and it's otherwise too close to tell if one is within that margin. Signs are counted likewise. A percentage is null where the mean size is within the margin. Agreement between methods doesn't show that they're right.", "quantities": [{"quantity": "the share of its energy that the projectile takes away, in %", "methods_and_checks": ["Each value is from one trajectory of a neutral atom into a slab at rest, by Born–Oppenheimer dynamics in VASP in the functional that is named. It hasn't been checked against measurements. The periodic cells are small, which can change what leaves and the damage. Such cells were tested against much larger ones with Ar, on a learned potential. Where either cell lost an atom off its top, both lost as many in about 70%. The counts of broken bonds differed by 28% of their mean. Bonds are judged by distance."], "members": [{"member": "15 eV", "note": "In r²SCAN: The Ar is reflected, and keeps 7.45 eV (49.6% of its energy). Nothing else leaves within 184 fs. No bond is left broken or new.", "r²SCAN": 49.6}, {"member": "25 eV", "note": "In r²SCAN: The Ar is reflected, and keeps 7.58 eV (30.3% of its energy). Nothing else leaves within 181 fs. No bond is left broken or new.", "r²SCAN": 30.3}, {"member": "35 eV", "note": "In r²SCAN: The Ar is reflected, and keeps 4.29 eV (12.3% of its energy). Nothing else leaves within 222 fs. Once relaxed, atoms of the slab that have moved by over 1 Å: 3 O (the deepest began 3.1 Å beneath the host's top), of which 2 took a like atom's place. The furthest move is 2.54 Å. Bonds between its remaining atoms that are broken: 5 Hf–O. New ones: 6 Hf–O (2.04 to 2.90 Å).", "r²SCAN": 12.3}, {"member": "50 eV", "note": "In r²SCAN: The Ar is still trapped at the end, and once relaxed lies 2.5 Å beneath the host's top, 2.51 Å from the nearest O. Nothing leaves within 285 fs. Once relaxed, atoms of the slab that have moved by over 1 Å: 1 Hf and 4 O (the deepest began 4.1 Å beneath the host's top), of which 2 took a like atom's place. The furthest move is 5.28 Å. Bonds between its remaining atoms that are broken: 10 Hf–O. New ones: 8 Hf–O (1.96 to 2.83 Å). Its own record lists a doubt.", "r²SCAN": 0.0}, {"member": "75 eV", "note": "In r²SCAN: The Ar hasn't left by the end, when it's 2.4 Å beneath the host's top, with 0.5 eV of kinetic energy. Once relaxed it lies 2.3 Å beneath the host's top, 2.56 Å from the nearest O. Nothing leaves within 497 fs. Once relaxed, atoms of the slab that have moved by over 1 Å: 2 O (the deepest began 2.5 Å beneath the host's top). The furthest move is 6.82 Å. Bonds between its remaining atoms that are broken: 6 Hf–O. New ones: 6 Hf–O (2.11 to 2.93 Å). Its own record lists a doubt."}]}, {"quantity": "the projectile's greatest depth beneath the host's highest atom, in Å", "methods_and_checks": ["Each value is from one trajectory of a neutral atom into a slab at rest, by Born–Oppenheimer dynamics in VASP in the functional that is named. It hasn't been checked against measurements."], "members": [{"member": "15 eV", "r²SCAN": 0.61}, {"member": "25 eV", "r²SCAN": 0.98}, {"member": "35 eV", "r²SCAN": 1.3}, {"member": "50 eV", "note": "Its own record lists a doubt.", "r²SCAN": 3.01}, {"member": "75 eV", "note": "Its own record lists a doubt.", "r²SCAN": 3.57}]}, {"quantity": "the greatest kinetic energy of any of the slab's atoms, in eV", "methods_and_checks": ["Each value is from one trajectory of a neutral atom into a slab at rest, by Born–Oppenheimer dynamics in VASP in the functional that is named. It hasn't been checked against measurements."], "members": [{"member": "15 eV", "r²SCAN": 1.68}, {"member": "25 eV", "r²SCAN": 3.85}, {"member": "35 eV", "r²SCAN": 6.39}, {"member": "50 eV", "note": "Its own record lists a doubt.", "r²SCAN": 15.14}, {"member": "75 eV", "note": "Its own record lists a doubt.", "r²SCAN": 30.1}]}, {"quantity": "the potential energy at the step with the greatest force on the projectile, in eV", "methods_and_checks": ["Single points in VASP on structures from one r²SCAN trajectory for each member, counted from the slab at rest and the projectile far away. All the methods share those structures, and what an impact leaves is partly chance, so their agreement doesn't make a jump between members a trend. No such energy has been checked against a measurement."], "members": [{"member": "15 eV", "r²SCAN": 10.24, "PBEsol": 9.5, "RPBE": 11.24}, {"member": "25 eV", "r²SCAN": 13.88, "r²SCAN+rVV10": 13.62, "PBEsol": 12.93, "RPBE": 14.83}, {"member": "35 eV", "r²SCAN": 17.42, "r²SCAN+rVV10": 17.16, "PBEsol": 16.31, "RPBE": 18.34}, {"member": "50 eV", "note": "Its own record lists a doubt.", "r²SCAN": 22.0, "r²SCAN+rVV10": 21.75, "PBEsol": 20.72, "RPBE": 22.88}, {"member": "75 eV", "note": "Its own record lists a doubt.", "r²SCAN": 28.34, "r²SCAN+rVV10": 28.09, "PBEsol": 26.87, "RPBE": 29.21}]}, {"quantity": "the lasting energy of the relaxed slab and of all that left it, in eV", "methods_and_checks": ["Single points in VASP on structures from one r²SCAN trajectory for each member, counted from the slab at rest and the projectile far away. All the methods share those structures, and what an impact leaves is partly chance, so their agreement doesn't make a jump between members a trend. No such energy has been checked against a measurement. The periodic cells are small, which can change what leaves and the damage. Such cells were tested against much larger ones with Ar, on a learned potential. Where either cell lost an atom off its top, both lost as many in about 70%. The counts of broken bonds differed by 28% of their mean. Bonds are judged by distance."], "members": [{"member": "15 eV", "note": "No bond is left broken or new."}, {"member": "25 eV", "note": "No bond is left broken or new."}, {"member": "35 eV", "r²SCAN": 2.73, "r²SCAN+rVV10": 2.65, "PBEsol": 2.49, "RPBE": 2.85}, {"member": "50 eV", "note": "Its own record lists a doubt.", "r²SCAN": 8.38, "r²SCAN+rVV10": 8.18, "PBEsol": 7.87, "RPBE": 8.54}, {"member": "75 eV", "note": "Its own record lists a doubt.", "r²SCAN": 8.22, "r²SCAN+rVV10": 7.99, "PBEsol": 7.74, "RPBE": 8.5}], "agreement": {"margin": 0.3, "all methods": {"on_each_member's_sign": {"agree": 3, "disagree": 0}, "on_each_pair's_order": {"agree": 2, "disagree": 0, "too_close_to_tell": 1}}, "r²SCAN+rVV10 against r²SCAN": {"on_each_member's_sign": {"agree": 3, "disagree": 0}, "on_each_pair's_order": {"agree": 2, "disagree": 0, "too_close_to_tell": 1}, "mean_difference": -0.17, "mean_absolute_difference_as_percent_of_the_mean_size": 2.6, "mean_absolute_difference_in_changes_between_members_as_percent_of_their_mean_size": 2.7}, "PBEsol against r²SCAN": {"on_each_member's_sign": {"agree": 3, "disagree": 0}, "on_each_pair's_order": {"agree": 2, "disagree": 0, "too_close_to_tell": 1}, "mean_difference": -0.41, "mean_absolute_difference_as_percent_of_the_mean_size": 6.4, "mean_absolute_difference_in_changes_between_members_as_percent_of_their_mean_size": 4.8}, "RPBE against r²SCAN": {"on_each_member's_sign": {"agree": 3, "disagree": 0}, "on_each_pair's_order": {"agree": 2, "disagree": 0, "too_close_to_tell": 1}, "mean_difference": 0.187, "mean_absolute_difference_as_percent_of_the_mean_size": 2.9, "mean_absolute_difference_in_changes_between_members_as_percent_of_their_mean_size": 2.8}}}]}